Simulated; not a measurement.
{"formula": "Ra2GdSbO6", "space_group": "Fm-3m", "property": "band gap", "method": {"name": "HSE06, without phonons or spin–orbit coupling, but for the values that name the coupling", "program": "dft", "known_error": "In our tests on crystals other than halides to which it gave 4 to 6 eV, HSE06 missed 14 measured band gaps by 0.4 eV on average, nearly always too narrow, and 28 edges of absorption by as much, either way."}, "notes": ["That is with the moments along c, and is only an estimate, since a magnet's band edges may be other states in the two methods.", "The remaining notes are on the crystal's structure and ground state.", "Nearly all the compounds of Ra from which the hull is built are copies of like elements' compounds, so a missing competing phase is likelier than usual.", "r²SCAN can choose the wrong magnetic order, or give one to a crystal that really has none."], "caution": "The crystal's structure or ground state is in some doubt; see the notes after the results.", "values": {"band_gap_eV": 5.25, "gap_type": "direct", "valence_top_at": "Γ", "conduction_bottom_at": "Γ", "least_direct_gap_eV": 5.25, "band_gap_with_spin_orbit_eV": 5.26}, "structure": {"cell": {"a": 8.578}, "sites": [["Ra", "8c", 0.25, 0.25, 0.25], ["Gd", "4a", 0, 0, 0], ["Sb", "4b", 0.5, 0.5, 0.5], ["O", "24e", 0.2661, 0, 0]], "relaxed_in": "r²SCAN", "starting_structure": "a guess, made by putting other elements into another crystal's structure, with its cell estimated from like compounds, by learned potentials and a fit to DFT's volumes"}, "ground_state": {"method": "r²SCAN", "program": "dft", "energy_above_hull_meV_per_atom": 0, "band_gap_eV": 4.29, "band_gap_with_spin_orbit_eV": 4.29, "magnetic_order": "ferromagnetic", "kind_of_order_is_decided_in_this_method": false}, "notes_on_the_results": {"notes": ["Both edges belong to the majority spin.", "The gap with spin–orbit coupling is HSE06's, plus the 0.01 eV that the coupling adds to the gap in r²SCAN on this structure.", "The remaining notes are on the crystal's structure and ground state.", "The magnetic order is undecided, since the lowest states are too close to rank with confidence.", "The gap depends on the order: in r²SCAN and on the same k-points, another state, with opposed spins and no net moment, has a gap that is 0.09 eV wider."]}, "run_times": {"this_property": ["HSE06 single point with band energies (10 atoms, 3×3×3 k-mesh, bands at 3 k-points, spin-polarised): 23 s on 16 vCPUs (Intel Xeon)."]}}